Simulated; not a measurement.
{"formula": "La3NiBi", "space_group": "Pnma", "property": "orbital make-up of the electronic states", "method": {"name": "r²SCAN+rVV10, with Löwdin's projections of the states", "program": "our DFT code", "known_error": "In our tests on 61 crystals, our DFT code and VASP agreed within 0.05 eV on a centre and 1 point on a share nine times in ten, but another choice of orbitals often changes a share by 10 to 60% of itself, and typically moves a centre by 0.1 eV, or by 0.3 for an early metal's d and 0.7 for a metal's p."}, "notes": ["Our DFT code projects the states on free atoms' orbitals, made orthogonal by Löwdin's method, and our own script averages over energy, so counts and shares are approximate.", "A shell's centre is the mean energy of the middle 80% of its filled states, over all its element's atoms, and its marks are the means around their 10% and 90% points. Its count includes its share of the bonds, so a formally empty shell has one too.", "Energies are from the Fermi level, and states are counted down to −12 eV, or −17 for La 5d, Bi 6s and Bi 6p. A shell may have gaps between its marks, so its centre is a mean and needn't be a level. Weight in a distant band can pull a mark far out, and the centre too.", "Densities of states are of both spins, and are converged to about 5%, except beside narrow peaks and in dips. Those at the Fermi level are averaged over about 0.1 eV, so beside a steep edge they take in its tail.", "The rest of the states lies in shells that aren't named, such as most elements' outer s, or in no orbital, as between the atoms. Most metals' empty p shells aren't projected on, so their neighbours' counts and shares take in part of that weight.", "The d shell of La is wide enough to take in part of the neighbours' states, so its weight in the filled states and at the Fermi level can be too high.", "The f shell of La is empty in the free atom, so its count is mixed in from other states, and its weight in the filled states and at the Fermi level depends much on the projection.", "These states are calculated without spin–orbit coupling, which would split Bi 6p."], "structure": {"cell": {"a": 8.32, "b": 4.857, "c": 15.072}, "sites": [["La", "4c", 0.0455, 0.25, 0.0949], ["La", "4c", 0.144, 0.25, 0.5075], ["La", "4c", 0.2919, 0.25, 0.7916], ["Ni", "4c", 0.1702, 0.25, 0.9395], ["Bi", "4c", 0.4256, 0.25, 0.1812]], "relaxed_in": "r²SCAN+rVV10", "starting_structure": "a guess, made by putting other elements into another crystal's structure, and relaxing or resizing it with learned potentials"}, "values": {"filled_shells": {"La 5d": {"electrons_per_atom": 2.2, "centre_eV": -1.81, "lower_mark_eV": -3.9, "upper_mark_eV": -0.3}, "La 4f": {"electrons_per_atom": 0.2, "centre_eV": -1.71, "lower_mark_eV": -2.9, "upper_mark_eV": -0.3}, "Ni 3d": {"electrons_per_atom": 8.7, "centre_eV": -2.45, "lower_mark_eV": -2.9, "upper_mark_eV": -1.9}, "Bi 6s": {"electrons_per_atom": 1.6, "centre_eV": -10.97, "lower_mark_eV": -11.1, "upper_mark_eV": -10.8}, "Bi 6p": {"electrons_per_atom": 3.7, "centre_eV": -2.54, "lower_mark_eV": -3.5, "upper_mark_eV": -1.6}}, "states_at_the_fermi_level_per_eV_per_atom": 0.3, "mean_states_per_eV_per_atom_in_ranges_from_the_fermi_level": {"−1.5 to 0 eV": 0.53, "−0.3 to 0 eV": 0.53, "0 to 0.3 eV": 0.67, "0 to 1.5 eV": 1.14}, "shares_at_the_fermi_level_percent": {"La 5d": 64, "La 4f": 7, "Ni 3d": 6, "Bi 6p": 6, "the rest": 17}, "states_at_the_fermi_level_per_eV_per_atom_of_its_element": {"La 5d": 0.32, "La 4f": 0.034, "Ni 3d": 0.09, "Bi 6s": 0.007, "Bi 6p": 0.087}}, "ground_state": {"method": "r²SCAN+rVV10", "program": "our DFT code", "energy_above_hull_meV_per_atom": 0, "magnetic_order": "none"}, "notes_on_the_results": {"notes": ["Within 1.5 eV of the Fermi level the density of states, per eV and atom and averaged over about 0.1 eV, is highest (1.82) at the upper end of that range. Within 1.5 eV of the Fermi level it is lowest (0.077) at −1.45 eV."]}, "run_times": {"this_property": ["Our DFT code, r²SCAN+rVV10 single point with density of states (20 atoms, 120 k-points, 560-point k-mesh for the density of states): 2.2 min on 16 vCPUs (AMD EPYC)."]}}